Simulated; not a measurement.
{"reaction": "Ru(CO)3 + H2 → RuH2(CO)3", "what": "Oxidative addition in the gas: the metal inserts into the H–H bond of H2.", "about": "One reaction of two uncharged molecules in the gas. The first is a precursor for atomic layer or chemical vapour deposition, a fragment of one or the product of its earlier exchanges, and the other a co-reactant, etchant, by-product or radical that it may meet. Such reactions run where doses overlap, and are only analogues of those on a surface. The reaction was listed by rule, so the same pair may react faster in another way, and its molecules may never have been made. Each is taken as a monomer, though some, such as BH3 and many of Al's, dimerise. Formulas show which atoms are joined, and no multiple bonds.", "method": {"program": "PySCF 2.15.1, in Gaussian basis sets with density fitting. Elements beyond Kr have scalar-relativistic core potentials, and lighter ones no relativity.", "search": "The learned potential OrbMol-v2 searched each molecule's shapes, conformers and spins. It sought the path from random guesses with the bonds half made, and by drawing the free molecules together, and followed each saddle down on both sides. Isomers of one complex are taken to interconvert freely.", "structures": "The lowest few forms of each molecule and the lowest path's saddles were relaxed in ωB97X-D3(BJ), in def2-TZVP with def2-SVP on C and H. So were that path's intermediates, and the reactants' complex and the deepest one where the potential binds them by over 34 kJ/mol, in one whole spin. That functional also gave the harmonic vibrations (by finite differences), the dipoles, the Mayer bond orders and the Hirshfeld charges, whose free atoms are spherical, spin-restricted Hartree–Fock ones.", "energies": "Single points on those structures in def2-TZVPD, with no counterpoise correction. ωB97M-V is the main method, and each molecule has the spin that is lowest in it. Open shells are unrestricted, and so is a singlet saddle, pair's complex or molecule with a partly filled d shell, where ωB97X-D3(BJ) finds that lower. Those states were tested for stability only in that functional, from which the others start. The d⁰ molecules of Cr, Ru and Os were tested too, unless a doubt says otherwise, but are taken as open shells only where all four functionals prefer that by 8 kJ/mol or more, since exact exchange favours it. Other singlet molecules are restricted and untested. r²SCAN has no exact exchange, and usually puts barriers too low. Spin–orbit coupling is left out, but for the levels of free O, OH and halogen atoms, which are from separate first-order PBE0 runs in our DFT code.", "CCSD(T)": "On restricted Hartree–Fock orbitals with a frozen core, in def2-TZVPP, plus MP2's change on going to def2-QZVPP. It isn't extrapolated to a complete basis. Transition metals' outer s and p shells, and the d shells of Ga to Br and In to I, are correlated in these valence bases with no counterpoise correction, which overbinds their saddles and complexes (by up to 26 kJ/mol, or 39%, in a few tests in MP2).", "thermal_terms": "Ideal gases at 1 bar, of rigid rotors with unscaled harmonic vibrations, each in one conformer. The entropy of modes under about 100 cm⁻¹ is damped by Grimme's formula. All the methods share these terms.", "rates": "Transition-state theory from the free reactants over each saddle, with Eckart's tunnelling. That is in series with their meeting, as hard spheres 5 Å across, and with the products' parting, by detailed balance with such a meeting (or for a single product, with its falling apart at kT/h). They're forward rates, in the limit of high pressure, with any complex in a steady state. An error of 10 kJ/mol changes one eightfold at 300 °C. The shared entropies' error can be tenfold too, and isn't in the spread."}, "known_errors": ["Against measurements on small molecules, ωB97M-V missed three of our five marks. Its reaction enthalpies are off by 7 kJ/mol on average (8%) in 27 cases with no transition metal, which passed, and by 20 (24%) in 14 with one, which missed. Its 16 rates of abstraction are off threefold on average, which passed. Its 12 other rates are off twentyfold, and their changes between like cases by 106%, which missed. The worst are its only two of transition metals: Ti(NMe2)4 with NH3 is ten million times too slow, for no known reason, and Fe(CO)4 with H2, which changes spin, 20,000 times too fast. Its 20 activation energies are off by 7 kJ/mol (42%), which missed. In that order CCSD(T), which lacks that Ti case, is off by 6%, 16%, elevenfold, eightfold and 21%. Four more cases have no calculated rate. Nearly all the rates are of silanes and germanes, and none is of Mo, W, Ru, Rh or Ir, nor of an exchange between centres, a silylation, an addition to an oxo or a transfer of O.", "In 47 random cases with a rate, most of them small, a separate search from other random starts gave one over ten times higher in 1 (2%), by 300,000 times, and over ten times lower in 2.", "DFT refines only the potential's lowest saddle for a stage, unless that fails. "], "molecules": {"Ru(CO)3": {"spin": "singlet", "other_spins_over_it_kJ_mol": {"triplet": {"ωB97M-V": 24.8, "PW6B95-D3(BJ)": 34.9, "PBE0-D3(BJ)": 30.8, "r²SCAN-D4": 33.9}}, "charges_e": ["Ru +0.20"], "dipole_D": 2.7, "symmetry_number": 1}, "H2": {"spin": "singlet", "reacting_bonds": ["H–H 0.76 Å, order 1.00"], "dipole_D": 0.0, "symmetry_number": 2}, "RuH2(CO)3": {"spin": "singlet", "reacting_bonds": ["Ru–H 1.65 Å, order 0.78", "Ru–H 1.54 Å, order 0.90"], "charges_e": ["Ru +0.21"], "dipole_D": 1.45, "symmetry_number": 1}}, "the_parted_bond_in_the_product": "H–H 2.20 Å, order 0.00", "reaction_enthalpy_at_298_K_kJ_mol": {"ωB97M-V": -135.7, "PW6B95-D3(BJ)": -112.4, "PBE0-D3(BJ)": -122.8, "r²SCAN-D4": -122.4, "CCSD(T)": -120.7, "range": "23.3 kJ/mol, 19% of their mean size", "signs": "agree"}, "of_which_zero_point_kJ_mol": 16.5, "reaction_entropy_at_298_K_J_mol_K": -121.5, "ωB97M-V_reaction_free_energy_at_1_bar_kJ_mol": {"100 °C": -90.3, "200 °C": -77.8, "300 °C": -65.1, "400 °C": -52.4}, "paths": [{"whole_spin": "singlet", "tries": 64, "path": "The lowest found. A lower one may exist.", "stages": [{"no_barrier": "On the potential the free reactants can fall together into an intermediate with both the old and the new bonds with no barrier. ωB97X-D3(BJ) single points at 22 places on that approach, from +11 to -79 kJ/mol over those molecules in their lowest spins, show none over 4 kJ/mol, though one between two of them wouldn't show, and that functional and basis tend to bind more than ωB97M-V does."}, {"saddle_between": "an intermediate with both the old and the new bonds and the product, by descents in DFT", "imaginary_mode_cm-1": "275i", "enthalpy_over_the_free_reactants_at_298_K_kJ_mol": {"ωB97M-V": -73.0, "PW6B95-D3(BJ)": -67.5, "PBE0-D3(BJ)": -74.3, "r²SCAN-D4": -71.2, "CCSD(T)": -75.0, "range": "7.5 kJ/mol, 10% of their mean size", "signs": "agree"}, "of_which_zero_point_kJ_mol": 15.0, "entropy_at_298_K_J_mol_K": -115.9, "parting": ["H–H 0.83 Å, order 0.67"], "forming": ["Ru–H 1.81 Å, order 0.28", "Ru–H 1.81 Å, order 0.28"], "charge_on_the_first_reactants_atoms_e": -0.07, "structure_Å": "Ru 0.00 0.00 0.00; C 1.02 1.53 -0.45; O 1.62 2.46 -0.72; C 1.28 -1.13 -0.89; O 2.13 -1.80 -1.26; C -0.45 0.82 1.67; O -0.57 1.24 2.73; H -0.59 -1.62 0.57; H -1.29 -1.22 0.37"}]}], "rates": {"°C": [100, 200, 300, 400], "log10_rate_constant_cm3_per_molecule_and_s": {"ωB97M-V": [-8.8, -8.8, -8.7, -8.7], "PW6B95-D3(BJ)": [-8.8, -8.8, -8.7, -8.7], "PBE0-D3(BJ)": [-8.8, -8.8, -8.7, -8.7], "r²SCAN-D4": [-8.8, -8.8, -8.7, -8.7], "CCSD(T)": [-8.8, -8.8, -8.7, -8.7], "range": [0.0, 0.0, 0.0, 0.0]}, "ωB97M-V_log10_chance_per_collision": [0.0, 0.0, 0.0, 0.0], "ωB97M-V_limited_at_300_°C_by": "the reactants' meeting, so this is only a ceiling, and the need to line up can make the real rate far lower", "ωB97M-V_tunnelling_factor_at_the_highest_saddle": [1.0, 1.0, 1.0, 1.0]}, "doubts": ["A single product has to lose its energy in collisions, so at a reactor's low pressure the rate can be far lower, or the product may fall apart in another way.", "Some of these results are doubtful; see the notes after them."], "notes_on_the_results": {"doubts": ["Its highest saddle lies below the free reactants in electronic energy, where transition-state theory overstates the rate."]}, "run_times": ["search over shapes, conformers and spins, with the learned potential OrbMol-v2, 3 runs (2 to 9 atoms): 12 to 45 s each on 4 vCPUs (AMD EPYC, Intel Xeon).", "ωB97X-D3(BJ) relaxations and vibrations, and single points in four functionals, in PySCF (7 atoms): 2,495 s on 16 vCPUs (Intel Xeon).", "ωB97X-D3(BJ) relaxations and vibrations, and single points in four functionals, in PySCF (2 atoms): 8 s on 4 vCPUs (AMD EPYC).", "ωB97X-D3(BJ) relaxations and vibrations, and single points in four functionals, in PySCF (9 atoms): 298 s on 8 vCPUs (AMD EPYC).", "search for a reaction's path, with the learned potential OrbMol-v2 (9 atoms): 167 s on 16 vCPUs (AMD EPYC).", "ωB97X-D3(BJ) single points along a path, in PySCF (9 atoms): 237 s on 8 vCPUs (AMD EPYC).", "ωB97X-D3(BJ) saddle search and vibrations, and single points in four functionals, in PySCF (9 atoms): 1,156 s on 8 vCPUs (AMD EPYC).", "ωB97X-D3(BJ) relaxation of a complex, its vibrations, and single points in four functionals, in PySCF (9 atoms): 563 s on 8 vCPUs (AMD EPYC).", "CCSD(T) in a triple-zeta basis, and MP2 in that and a quadruple-zeta one, in PySCF, 2 runs (9 atoms): 652 to 845 s each on 16 vCPUs (AMD EPYC).", "CCSD(T) in a triple-zeta basis, and MP2 in that and a quadruple-zeta one, in PySCF (7 atoms): 1,041 s on 8 vCPUs (AMD EPYC).", "CCSD(T) in a triple-zeta basis, and MP2 in that and a quadruple-zeta one, in PySCF (2 atoms): 4 s on 4 vCPUs (AMD EPYC)."]}